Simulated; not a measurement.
{"formula": "Al2GeSe4", "space_group": "Cccm", "property": "orbital make-up of the electronic states", "method": {"name": "r²SCAN, with Löwdin's projections of the states", "program": "our DFT code", "known_error": "In our tests on 61 crystals, our DFT code and VASP agreed within 0.05 eV on a centre and 1 point on a share nine times in ten, but another choice of orbitals often changes a share by 10 to 60% of itself, and typically moves a centre by 0.1 eV, or by 0.3 for an early metal's d and 0.7 for a metal's p."}, "notes": ["Our DFT code projects the states on free atoms' orbitals, made orthogonal by Löwdin's method, and our own script averages over energy, so counts and shares are approximate.", "A shell's centre is the mean energy of the middle 80% of its filled states, over all its element's atoms, and its marks are the means around their 10% and 90% points. Its count includes its share of the bonds, so a formally empty shell has one too.", "Energies are from the valence-band top, and states are counted down to −17 eV. A shell may have gaps between its marks, so its centre is a mean and needn't be a level. Weight in a distant band can pull a mark far out, and the centre too.", "The shares of the highest filled and the lowest empty state are means over any states that are degenerate with them. Those within 0.3 eV can differ, since a flatter band nearby can outweigh that state.", "The rest of the states lies in shells that aren't named, such as most elements' outer s, or in no orbital, as between the atoms.", "These states are calculated without spin–orbit coupling, which would split Se 4p.", "The remaining notes are on the crystal's structure and ground state.", "The gap in r²SCAN is typically 20 to 30% too narrow, by our tests."], "values": {"filled_shells": {"Al 3p": {"electrons_per_atom": 1.7, "centre_eV": null, "lower_mark_eV": null, "upper_mark_eV": -1.3}, "Ge 4s": {"electrons_per_atom": 2.0, "centre_eV": -6.94, "lower_mark_eV": -8.1, "upper_mark_eV": -1.6}, "Ge 4p": {"electrons_per_atom": 1.6, "centre_eV": null, "lower_mark_eV": null, "upper_mark_eV": -1.1}, "Se 4p": {"electrons_per_atom": 4.6, "centre_eV": -2.2, "lower_mark_eV": -5.0, "upper_mark_eV": -0.6}}, "shares_within_0.3_eV_of_the_valence_band_top_percent": {"Se 4p": 94, "Ge 4p": 1, "Al 3p": 1, "Ge 4s": 1, "the rest": 2}, "shares_within_0.3_eV_of_the_conduction_band_bottom_percent": {"Ge 4p": 72, "Se 4p": 10, "Al 3p": 5, "the rest": 13}, "shares_of_the_highest_filled_state_percent": {"Se 4p": 98, "Ge 4s": 1, "the rest": 1}, "shares_of_the_lowest_empty_state_percent": {"Ge 4p": 76, "Se 4p": 6, "Al 3p": 5, "the rest": 13}}, "structure": {"cell": {"a": 6.233, "b": 10.44, "c": 10.396}, "sites": [["Al", "8l", 0.0016, 0.2633, 0], ["Ge", "4a", 0, 0, 0.25], ["Se", "8k", 0.25, 0.25, 0.1757], ["Se", "8l", 0.2282, 0.9239, 0]], "relaxed_in": "r²SCAN", "starting_structure": "a guess, made by putting other elements into another crystal's structure, and relaxing or resizing it with learned potentials"}, "ground_state": {"method": "r²SCAN", "program": "our DFT code", "energy_above_hull_meV_per_atom": 119, "magnetic_order": "none"}, "notes_on_the_results": {"notes": ["Part of Al 3p lies far down, among the s bands, which pull its lower mark down to −12.8 eV, and can pull its centre too, which comes out at −6.04 eV, so neither is given as a value.", "Part of Ge 4p lies far down, among the s bands, which pull its lower mark down to −8.8 eV, and can pull its centre too, which comes out at −2.86 eV, so neither is given as a value."]}, "run_times": {"this_property": ["Our DFT code, r²SCAN single point with density of states (14 atoms, 75 k-points, 726-point k-mesh for the density of states): 26 s on 16 vCPUs (AMD EPYC)."]}}